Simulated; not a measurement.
{"reaction": "YCp3 + HI → YCp2I + CpH", "what": "Protolysis in the gas: the I of HI takes the place of Cp on Y, and that leaves with its H.", "abbreviations": {"CpH": "cyclopentadiene, C5H6", "Cp": "cyclopentadienyl, C5H5"}, "about": "One reaction of two uncharged molecules in the gas. The first is a precursor for atomic layer or chemical vapour deposition, a fragment of one or the product of its earlier exchanges, and the other a co-reactant, etchant, by-product or radical that it may meet. Such reactions run where doses overlap, and are only analogues of those on a surface. The reaction was listed by rule, so the same pair may react faster in another way, and its molecules may never have been made. Each is taken as a monomer, though some, such as BH3 and many of Al's, dimerise. Formulas show which atoms are joined, and no multiple bonds.", "method": {"program": "PySCF 2.15.1, in Gaussian basis sets with density fitting. Elements beyond Kr have scalar-relativistic core potentials, and lighter ones no relativity.", "search": "The learned potential OrbMol-v2 searched each molecule's shapes, conformers and spins. It sought the path from random guesses with the bonds half made, and by drawing the free molecules together, and followed each saddle down on both sides. Isomers of one complex are taken to interconvert freely.", "structures": "The lowest few forms of each molecule and the lowest path's saddles were relaxed in ωB97X-D3(BJ), in def2-TZVP with def2-SVP on C and H. So were that path's intermediates, and the reactants' complex and the deepest one where the potential binds them by over 34 kJ/mol, in one whole spin. That functional also gave the harmonic vibrations (by finite differences), the dipoles, the Mayer bond orders and the Hirshfeld charges, whose free atoms are spherical, spin-restricted Hartree–Fock ones.", "energies": "Single points on those structures in def2-TZVPD, with no counterpoise correction. ωB97M-V is the main method, and each molecule has the spin that is lowest in it. Open shells are unrestricted, and so is a singlet saddle, pair's complex or molecule with a partly filled d shell, where ωB97X-D3(BJ) finds that lower. Those states were tested for stability only in that functional, from which the others start. The d⁰ molecules of Cr, Ru and Os were tested too, unless a doubt says otherwise, but are taken as open shells only where all four functionals prefer that by 8 kJ/mol or more, since exact exchange favours it. Other singlet molecules are restricted and untested. r²SCAN has no exact exchange, and usually puts barriers too low. Spin–orbit coupling is left out, but for the levels of free O, OH and halogen atoms, which are from separate first-order PBE0 runs in our DFT code.", "thermal_terms": "Ideal gases at 1 bar, of rigid rotors with unscaled harmonic vibrations, each in one conformer. The entropy of modes under about 100 cm⁻¹ is damped by Grimme's formula. All the methods share these terms.", "rates": "Transition-state theory from the free reactants over each saddle, with Eckart's tunnelling. That is in series with their meeting, as hard spheres 5 Å across, and with the products' parting, by detailed balance with such a meeting (or for a single product, with its falling apart at kT/h). They're forward rates, in the limit of high pressure, with any complex in a steady state. An error of 10 kJ/mol changes one eightfold at 300 °C. The shared entropies' error can be tenfold too, and isn't in the spread."}, "known_errors": ["Against measurements on small molecules, ωB97M-V missed three of our five marks. Its reaction enthalpies are off by 7 kJ/mol on average (8%) in 27 cases with no transition metal, which passed, and by 20 (24%) in 14 with one, which missed. Its 16 rates of abstraction are off threefold on average, which passed. Its 12 other rates are off twentyfold, and their changes between like cases by 106%, which missed. The worst are its only two of transition metals: Ti(NMe2)4 with NH3 is ten million times too slow, for no known reason, and Fe(CO)4 with H2, which changes spin, 20,000 times too fast. Its 20 activation energies are off by 7 kJ/mol (42%), which missed. In that order CCSD(T), which lacks that Ti case, is off by 6%, 16%, elevenfold, eightfold and 21%. Four more cases have no calculated rate. Nearly all the rates are of silanes and germanes, and none is of Mo, W, Ru, Rh or Ir, nor of an exchange between centres, a silylation, an addition to an oxo or a transfer of O.", "In 47 random cases with a rate, most of them small, a separate search from other random starts gave one over ten times higher in 1 (2%), by 300,000 times, and over ten times lower in 2.", "DFT refines only the potential's lowest saddle for a stage, unless that fails. "], "molecules": {"YCp3": {"spin": "singlet", "reacting_bonds": ["Y–C 2.64 Å, order 0.29; summed over that group's 5 donor atoms, 1.49"], "charges_e": ["Y +0.56"], "dipole_D": 0.02, "symmetry_number": 3}, "HI": {"spin": "singlet", "reacting_bonds": ["H–I 1.61 Å, order 0.99"], "dipole_D": 0.51, "symmetry_number": 1}, "YCp2I": {"spin": "singlet", "reacting_bonds": ["Y–I 2.84 Å, order 0.93"], "charges_e": ["Y +0.55"], "dipole_D": 4.2, "symmetry_number": 1}, "CpH": {"spin": "singlet", "reacting_bonds": ["H–C 1.11 Å, order 0.92"], "dipole_D": 0.49, "symmetry_number": 2}}, "reaction_enthalpy_at_298_K_kJ_mol": {"ωB97M-V": -45.3, "PW6B95-D3(BJ)": -39.8, "PBE0-D3(BJ)": -54.0, "r²SCAN-D4": -48.3, "range": "14.2 kJ/mol, 30% of their mean size", "signs": "agree"}, "of_which_zero_point_kJ_mol": 9.7, "reaction_entropy_at_298_K_J_mol_K": 61.1, "ωB97M-V_reaction_free_energy_at_1_bar_kJ_mol": {"100 °C": -67.7, "200 °C": -73.0, "300 °C": -77.9, "400 °C": -82.7}, "paths": [{"whole_spin": "singlet", "tries": 256, "path": "The lowest found. A lower one may exist.", "stages": [{"saddle_between": "the reactants' complex and the products' complex, by descents on the potential, whose saddle is like this one", "imaginary_mode_cm-1": "294i", "enthalpy_over_the_free_reactants_at_298_K_kJ_mol": {"ωB97M-V": 2.4, "PW6B95-D3(BJ)": -12.5, "PBE0-D3(BJ)": -16.6, "r²SCAN-D4": -18.5, "range": "20.9 kJ/mol, 167% of their mean size", "signs": "differ"}, "of_which_zero_point_kJ_mol": 1.1, "entropy_at_298_K_J_mol_K": -144.4, "parting": ["Y–C 2.70 Å, order 0.27; summed over that group's 5 donor atoms, 1.19", "H–I 1.74 Å, order 0.67"], "forming": ["Y–I 3.17 Å, order 0.41", "H–C 1.68 Å, order 0.19"], "charge_on_the_first_reactants_atoms_e": -0.05, "structure_Å": "Y 0.00 0.00 0.00; C 2.33 -0.57 -1.18; H 2.97 0.25 -1.50; C 2.40 -1.24 0.05; H 3.10 -1.02 0.86; C 1.40 -2.25 0.06; H 1.21 -2.96 0.87; C 0.75 -2.23 -1.19; H -0.04 -2.91 -1.50; C 1.31 -1.18 -1.96; H 1.01 -0.90 -2.97; C 1.48 0.98 2.16; H 2.54 1.16 2.00; C 0.89 -0.22 2.57; H 1.41 -1.15 2.78; C -0.52 -0.02 2.65; H -1.25 -0.77 2.95; C -0.80 1.32 2.32; H -1.77 1.80 2.32; C 0.44 1.95 1.98; H 0.58 3.03 1.97; C -1.88 0.67 -1.77; H -1.60 1.31 -2.60; C -1.86 -0.74 -1.78; H -1.55 -1.37 -2.61; C -2.30 -1.19 -0.51; H -2.42 -2.23 -0.20; C -2.65 -0.05 0.26; H -3.06 -0.07 1.27; C -2.36 1.10 -0.50; H -2.51 2.14 -0.20; I 0.94 2.74 -1.30; H 0.60 2.37 0.37"}], "lowest_complexes_found": [{"what": "the products' complex", "enthalpy_over_the_free_reactants_at_298_K_kJ_mol": {"ωB97M-V": -108.0, "PW6B95-D3(BJ)": -104.5, "PBE0-D3(BJ)": -112.4, "r²SCAN-D4": -107.0, "range": "7.9 kJ/mol, 7% of their mean size", "signs": "agree"}, "entropy_at_298_K_J_mol_K": -118.6, "parting": ["Y–C 2.85 Å, order 0.20; summed over that group's 5 donor atoms, 0.32", "H–I 3.19 Å, order 0.00"], "forming": ["Y–I 2.87 Å, order 0.92", "H–C 1.11 Å, order 0.90"], "charge_on_the_first_reactants_atoms_e": 0.27}]}], "rates": {"°C": [100, 200, 300, 400], "log10_rate_constant_cm3_per_molecule_and_s": {"ωB97M-V": [-14.3, -14.1, -13.9, -13.8], "PW6B95-D3(BJ)": [-12.2, -12.4, -12.6, -12.6], "PBE0-D3(BJ)": [-11.7, -12.0, -12.2, -12.3], "r²SCAN-D4": [-11.4, -11.8, -12.0, -12.1], "range": [2.9, 2.3, 1.9, 1.7]}, "ωB97M-V_log10_chance_per_collision": [-4.7, -4.5, -4.4, -4.3], "ωB97M-V_limited_at_300_°C_by": "a saddle", "ωB97M-V_tunnelling_factor_at_the_highest_saddle": [1.1, 1.0, 1.0, 1.0]}, "run_times": ["search over shapes, conformers and spins, with the learned potential OrbMol-v2 (31 atoms): 227 s on 16 vCPUs (AMD EPYC).", "ωB97X-D3(BJ) relaxations and vibrations, and single points in four functionals, in PySCF (31 atoms): 5,385 s on 16 vCPUs (AMD EPYC).", "search over shapes, conformers and spins, with the learned potential OrbMol-v2, 3 runs (2 to 22 atoms): 7 to 111 s each on 4 vCPUs (AMD EPYC, Intel Xeon).", "ωB97X-D3(BJ) relaxations and vibrations, and single points in four functionals, in PySCF, 2 runs (2 to 11 atoms): 11 to 154 s each on 4 vCPUs (AMD EPYC).", "ωB97X-D3(BJ) relaxations and vibrations, and single points in four functionals, in PySCF (22 atoms): 3,629 s on 8 vCPUs (AMD EPYC).", "search for a reaction's path, with the learned potential OrbMol-v2, 2 runs (33 atoms): 2,597 to 2,838 s each on 16 vCPUs (AMD EPYC).", "ωB97X-D3(BJ) saddle search and vibrations, and single points in four functionals, in PySCF (33 atoms): 5,288 s on 16 vCPUs (AMD EPYC).", "ωB97X-D3(BJ) relaxation of a complex, its vibrations, and single points in four functionals, in PySCF (33 atoms): 6,578 s on 16 vCPUs (AMD EPYC)."]}